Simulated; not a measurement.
{"series": "Ordered monolayers: R = undec-10-enyl; R–PO(OH)₂ → RPO₃H* + H*", "what_changes": "the face", "about": "These values are gathered from the members' own records, and the series may have further members that aren't given here. A pair of members is compared in the methods that have both. The methods disagree on it if two put it in opposite orders, each by more than any stated margin, and it's otherwise too close to tell if one is within that margin. Signs are counted likewise. A percentage is null where the mean size is within the margin. Agreement between methods doesn't show that they're right.", "quantities": [{"quantity": "the energy of the equation, per molecule, in eV", "methods_and_checks": ["Plane-wave PAW DFT in VASP 6.6.1, at 0 K with no vibrations. rev-vdW-DF2 relaxed the structures, and r²SCAN+rVV10, optB88-vdW and BEEF-vdW are single points on those. Each member's value is that of its density nearest to close packing, of up to three, leaving out any so crowded that a sparser layer is over 0.1 eV lower per molecule and lower even per area, and if possible any with an unbound molecule. Its note gives that density, which also moves its values. These calculations missed our marks against measured monolayers, as their changes of work function are off by 69 to 87%, mostly too negative, and their energies are unchecked. A second, harder search of 55 random layers found a packing over 0.1 eV lower for 3 of them, by up to 0.3 eV (16%). It moved their changes of work function, which depend strongly on the packing, by about 0.14 eV (12%) on average, and by up to 1.6 eV."], "members": [{"member": "bare AlN(10-10)", "note": "At 4.32 molecules per nm². Protons moved as it relaxed. In each cell the molecules have given 4 to the face, where by the equation they give 2. The values are of the relaxed structure. The molecules have pulled 1 Al a cell out of the face, so they may go on to etch it.", "rev-vdW-DF2": -6.37, "r²SCAN+rVV10": -6.79, "optB88-vdW": -6.95, "BEEF-vdW": -5.93}, {"member": "bare Cu₂O(111)", "note": "At 3.23 molecules per nm². One of the face's Cu has moved by 1.4 Å under the layer, and the values include that change of the face.", "rev-vdW-DF2": -2.91, "r²SCAN+rVV10": -3.08, "optB88-vdW": -3.38, "BEEF-vdW": -2.6}, {"member": "bare GaN(10-10)", "note": "At 4.06 molecules per nm². Protons moved as it relaxed. In each cell the molecules have given 3 to the face, where by the equation they give 2. The values are of the relaxed structure.", "rev-vdW-DF2": -5.06, "r²SCAN+rVV10": -5.42, "optB88-vdW": -5.6, "BEEF-vdW": -4.61}, {"member": "bare anatase TiO₂(101)", "note": "At 5.17 molecules per nm². Protons moved as it relaxed. In each cell the molecules have given 1 to the face, where by the equation they give 2. The values are of the relaxed structure.", "rev-vdW-DF2": -2.64, "r²SCAN+rVV10": -2.86, "optB88-vdW": -3.16, "BEEF-vdW": -1.89}, {"member": "bare monoclinic HfO₂(-111)", "note": "At 4.58 molecules per nm². A proton has passed between the cell's heads, which hold 0 and 2 acidic H, so the equation gives only their average form.", "rev-vdW-DF2": -3.34, "r²SCAN+rVV10": -3.66, "optB88-vdW": -3.77, "BEEF-vdW": -2.51}, {"member": "bare monoclinic HfO₂(001)", "note": "At 3.79 molecules per nm². One of the face's O has moved by 0.8 Å under the layer, and the values include that change of the face.", "rev-vdW-DF2": -4.15, "r²SCAN+rVV10": -4.54, "optB88-vdW": -4.67, "BEEF-vdW": -3.18}, {"member": "bare monoclinic WO₃(001)", "note": "At 3.69 molecules per nm². Protons moved as it relaxed. In each cell the molecules have given none to the face, where by the equation they give 2. The values are of the relaxed structure.", "rev-vdW-DF2": -2.69, "r²SCAN+rVV10": -2.82, "optB88-vdW": -3.18, "BEEF-vdW": -2.02}, {"member": "bare monoclinic ZrO₂(-111)", "note": "At 4.51 molecules per nm². A proton has passed between the cell's heads, which hold 0 and 2 acidic H, so the equation gives only their average form.", "rev-vdW-DF2": -3.18, "r²SCAN+rVV10": -3.48, "optB88-vdW": -3.61, "BEEF-vdW": -2.4}, {"member": "bare rutile SnO₂(110)", "note": "At 3.11 molecules per nm². A proton has passed between the cell's heads, which hold 0 and 2 acidic H, so the equation gives only their average form.", "rev-vdW-DF2": -4.06, "r²SCAN+rVV10": -4.51, "optB88-vdW": -4.55, "BEEF-vdW": -3.4}, {"member": "bare rutile TiO₂(110)", "note": "At 3.49 molecules per nm². Protons moved as it relaxed. In each cell the molecules have given 1 to the face, where by the equation they give 2. The values are of the relaxed structure.", "rev-vdW-DF2": -3.13, "r²SCAN+rVV10": -3.41, "optB88-vdW": -3.64, "BEEF-vdW": -2.38}, {"member": "bare wurtzite ZnO(10-10)", "note": "At 3.98 molecules per nm². A proton has passed between the cell's heads, which hold 0 and 2 acidic H, so the equation gives only their average form.", "rev-vdW-DF2": -3.7, "r²SCAN+rVV10": -3.95, "optB88-vdW": -4.2, "BEEF-vdW": -3.19}, {"member": "bare α-Al₂O₃(0001)", "note": "At 5.11 molecules per nm². Protons moved as it relaxed. In each cell the molecules have given 2 to the face, where by the equation they give 1. The values are of the relaxed structure. One of the face's Al has moved by 1.9 Å under the layer, and the values include that change of the face.", "rev-vdW-DF2": -4.18, "r²SCAN+rVV10": -4.54, "optB88-vdW": -4.74, "BEEF-vdW": -3.36}], "agreement": {"margin": 0.1, "all methods": {"on_each_member's_sign": {"agree": 12, "disagree": 0}, "on_each_pair's_order": {"agree": 57, "disagree": 3, "too_close_to_tell": 6}}, "r²SCAN+rVV10 against rev-vdW-DF2": {"on_each_member's_sign": {"agree": 12, "disagree": 0}, "on_each_pair's_order": {"agree": 61, "disagree": 0, "too_close_to_tell": 5}, "mean_difference": -0.304, "mean_absolute_difference_as_percent_of_the_mean_size": 8.0, "mean_absolute_difference_in_changes_between_members_as_percent_of_their_mean_size": 9.8}, "optB88-vdW against rev-vdW-DF2": {"on_each_member's_sign": {"agree": 12, "disagree": 0}, "on_each_pair's_order": {"agree": 62, "disagree": 0, "too_close_to_tell": 4}, "mean_difference": -0.503, "mean_absolute_difference_as_percent_of_the_mean_size": 13.3, "mean_absolute_difference_in_changes_between_members_as_percent_of_their_mean_size": 4.5}, "BEEF-vdW against rev-vdW-DF2": {"on_each_member's_sign": {"agree": 12, "disagree": 0}, "on_each_pair's_order": {"agree": 57, "disagree": 2, "too_close_to_tell": 7}, "mean_difference": 0.662, "mean_absolute_difference_as_percent_of_the_mean_size": 17.5, "mean_absolute_difference_in_changes_between_members_as_percent_of_their_mean_size": 19.0}}}, {"quantity": "the change of work function, in eV", "methods_and_checks": ["Plane-wave PAW DFT in VASP 6.6.1, at 0 K with no vibrations. rev-vdW-DF2 relaxed the structures, and r²SCAN+rVV10, optB88-vdW and BEEF-vdW are single points on those. Each member's value is that of its density nearest to close packing, of up to three, leaving out any so crowded that a sparser layer is over 0.1 eV lower per molecule and lower even per area, and if possible any with an unbound molecule. Its note gives that density, which also moves its values. These calculations missed our marks against measured monolayers, as their changes of work function are off by 69 to 87%, mostly too negative, and their energies are unchecked. A second, harder search of 55 random layers found a packing over 0.1 eV lower for 3 of them, by up to 0.3 eV (16%). It moved their changes of work function, which depend strongly on the packing, by about 0.14 eV (12%) on average, and by up to 1.6 eV."], "members": [{"member": "bare AlN(10-10)", "note": "At 4.32 molecules per nm². Protons moved as it relaxed. In each cell the molecules have given 4 to the face, where by the equation they give 2. The values are of the relaxed structure. The molecules have pulled 1 Al a cell out of the face, so they may go on to etch it.", "rev-vdW-DF2": -0.99, "r²SCAN+rVV10": -0.92, "optB88-vdW": -0.98, "BEEF-vdW": -0.84}, {"member": "bare Cu₂O(111)", "note": "At 3.23 molecules per nm². One of the face's Cu has moved by 1.4 Å under the layer, and the values include that change of the face.", "rev-vdW-DF2": -0.57, "r²SCAN+rVV10": -0.56, "optB88-vdW": -0.57, "BEEF-vdW": -0.44}, {"member": "bare GaN(10-10)", "note": "At 4.06 molecules per nm². Protons moved as it relaxed. In each cell the molecules have given 3 to the face, where by the equation they give 2. The values are of the relaxed structure.", "rev-vdW-DF2": 0.74, "r²SCAN+rVV10": 0.87, "optB88-vdW": 0.76, "BEEF-vdW": 0.92}, {"member": "bare anatase TiO₂(101)", "note": "At 5.17 molecules per nm². Protons moved as it relaxed. In each cell the molecules have given 1 to the face, where by the equation they give 2. The values are of the relaxed structure.", "rev-vdW-DF2": -1.16, "r²SCAN+rVV10": -1.13, "optB88-vdW": -1.17, "BEEF-vdW": -1.12}, {"member": "bare monoclinic HfO₂(-111)", "note": "At 4.58 molecules per nm². A proton has passed between the cell's heads, which hold 0 and 2 acidic H, so the equation gives only their average form.", "rev-vdW-DF2": -1.04, "r²SCAN+rVV10": -0.97, "optB88-vdW": -1.04, "BEEF-vdW": -0.93}, {"member": "bare monoclinic HfO₂(001)", "note": "At 3.79 molecules per nm². One of the face's O has moved by 0.8 Å under the layer, and the values include that change of the face.", "rev-vdW-DF2": -1.59, "r²SCAN+rVV10": -1.59, "optB88-vdW": -1.6, "BEEF-vdW": -1.56}, {"member": "bare monoclinic WO₃(001)", "note": "At 3.69 molecules per nm². Protons moved as it relaxed. In each cell the molecules have given none to the face, where by the equation they give 2. The values are of the relaxed structure.", "rev-vdW-DF2": -1.76, "r²SCAN+rVV10": -1.77, "optB88-vdW": -1.77, "BEEF-vdW": -1.76}, {"member": "bare monoclinic ZrO₂(-111)", "note": "At 4.51 molecules per nm². A proton has passed between the cell's heads, which hold 0 and 2 acidic H, so the equation gives only their average form.", "rev-vdW-DF2": -0.79, "r²SCAN+rVV10": -0.71, "optB88-vdW": -0.79, "BEEF-vdW": -0.69}, {"member": "bare rutile SnO₂(110)", "note": "At 3.11 molecules per nm². A proton has passed between the cell's heads, which hold 0 and 2 acidic H, so the equation gives only their average form.", "rev-vdW-DF2": -1.18, "r²SCAN+rVV10": -1.21, "optB88-vdW": -1.18, "BEEF-vdW": -1.12}, {"member": "bare rutile TiO₂(110)", "note": "At 3.49 molecules per nm². Protons moved as it relaxed. In each cell the molecules have given 1 to the face, where by the equation they give 2. The values are of the relaxed structure.", "rev-vdW-DF2": -1.28, "r²SCAN+rVV10": -1.28, "optB88-vdW": -1.28, "BEEF-vdW": -1.22}, {"member": "bare wurtzite ZnO(10-10)", "note": "At 3.98 molecules per nm². A proton has passed between the cell's heads, which hold 0 and 2 acidic H, so the equation gives only their average form.", "rev-vdW-DF2": 0.23, "r²SCAN+rVV10": 0.35, "optB88-vdW": 0.23, "BEEF-vdW": 0.36}, {"member": "bare α-Al₂O₃(0001)", "note": "At 5.11 molecules per nm². Protons moved as it relaxed. In each cell the molecules have given 2 to the face, where by the equation they give 1. The values are of the relaxed structure. One of the face's Al has moved by 1.9 Å under the layer, and the values include that change of the face.", "rev-vdW-DF2": 0.24, "r²SCAN+rVV10": 0.39, "optB88-vdW": 0.25, "BEEF-vdW": 0.39}], "agreement": {"margin": 0.3, "all methods": {"on_each_member's_sign": {"agree": 10, "disagree": 0, "too_close_to_tell": 2}, "on_each_pair's_order": {"agree": 51, "disagree": 0, "too_close_to_tell": 15}}, "r²SCAN+rVV10 against rev-vdW-DF2": {"on_each_member's_sign": {"agree": 10, "disagree": 0, "too_close_to_tell": 2}, "on_each_pair's_order": {"agree": 51, "disagree": 0, "too_close_to_tell": 15}, "mean_difference": 0.0517, "mean_absolute_difference_as_percent_of_the_mean_size": 6.1, "mean_absolute_difference_in_changes_between_members_as_percent_of_their_mean_size": 8.0}, "optB88-vdW against rev-vdW-DF2": {"on_each_member's_sign": {"agree": 10, "disagree": 0, "too_close_to_tell": 2}, "on_each_pair's_order": {"agree": 51, "disagree": 0, "too_close_to_tell": 15}, "mean_difference": 0.000833, "mean_absolute_difference_as_percent_of_the_mean_size": 0.6, "mean_absolute_difference_in_changes_between_members_as_percent_of_their_mean_size": 1.1}, "BEEF-vdW against rev-vdW-DF2": {"on_each_member's_sign": {"agree": 10, "disagree": 0, "too_close_to_tell": 2}, "on_each_pair's_order": {"agree": 51, "disagree": 0, "too_close_to_tell": 15}, "mean_difference": 0.095, "mean_absolute_difference_as_percent_of_the_mean_size": 9.9, "mean_absolute_difference_in_changes_between_members_as_percent_of_their_mean_size": 7.5}}}]}